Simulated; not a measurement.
{"formula": "Sr3LuRhO6", "space_group": "R-3c", "property": "Bader charges", "method": {"name": "r²SCAN, with Bader's analysis of the density", "program": "our DFT code", "known_error": "In our tests on over 100 crystals, our DFT code's and VASP's mean charges of an element differed by 0.01 e in the median, and by about 0.3 e at most, in perchlorates, where our DFT code's match a calculation with all the electrons."}, "notes": ["A Bader charge is not an oxidation state: in a salt it's usually smaller, and in an alloy it also counts how the atoms share the space.", "Our own script averages the atoms' charges, and gives any maximum of the density on a bond between two like atoms of a non-metal or metalloid to those atoms.", "The remaining notes are on the crystal's structure and ground state.", "In our tests on compounds of Rh, Ir, Pd, Pt or Au with oxygen or a halogen, the gap in r²SCAN was typically 30 to 50% narrower than HSE06's, which may itself be too wide."], "values": {"mean_charges_e": {"Sr": 1.58, "Lu": 2.07, "Rh": 1.18, "O": -1.33}, "mean_basin_volumes_Å3": {"Sr": 16.1, "Lu": 12.5, "Rh": 11.5, "O": 13.6}}, "structure": {"cell": {"a": 9.742, "c": 11.246}, "sites": [["Sr", "18e", 0.3694, 0, 0.25], ["Lu", "6a", 0, 0, 0.25], ["Rh", "6b", 0, 0, 0], ["O", "36f", 0.0214, 0.1768, 0.3853]], "relaxed_in": "r²SCAN", "starting_structure": "a guess, made by putting other elements into another crystal's structure, and relaxing or resizing it with learned potentials"}, "ground_state": {"method": "r²SCAN", "program": "our DFT code", "energy_above_hull_meV_per_atom": 0, "magnetic_order": "none"}, "run_times": {"this_property": ["Our DFT code, r²SCAN single point with Bader charges (22 atoms, 128 k-points): 42 s on 4 vCPUs (Intel Xeon)."]}}